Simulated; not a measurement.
{"series": "The size of Mn on a site of B in crystals with a gap, at the charge 0", "what_changes": "the host", "about": "These values are gathered from the members' own records, and the series may have further members that aren't given here. A pair of members is compared in the methods that have both. The methods disagree on it if two put it in opposite orders, each by more than any stated margin, and it's otherwise too close to tell if one is within that margin. Signs are counted likewise. A percentage is null where the mean size is within the margin. Agreement between methods doesn't show that they're right.", "quantities": [{"quantity": "the relaxation volume, in Å³", "methods_and_checks": ["Plane-wave PAW DFT, from supercells' stresses, with each method on its own lattice. Against measurements, and as a share of their mean size, HSE06 missed the volumes of 12 dopants in Si, Ge, GaAs and diamond by 20% on average, the pressure shifts of 16 levels in Si, Ge, GaAs and InP by 19%, and the traceless dipoles of 6 defects in Si and diamond by 26%, with every clear sign right. Most of those levels' shifts are largely the band's own. No other host was checked, and so no oxide or nitride."], "members": [{"member": "zinc-blende BAs", "HSE06": 17.0, "DD-r²SCAN": 16.8, "r²SCAN": 16.2}, {"member": "zinc-blende BN", "HSE06": 10.2, "DD-r²SCAN": 10.3, "r²SCAN": 10.3}], "agreement": {"margin": 0.7, "all methods": {"on_each_member's_sign": {"agree": 2, "disagree": 0}, "on_each_pair's_order": {"agree": 1, "disagree": 0}}, "DD-r²SCAN against HSE06": {"on_each_member's_sign": {"agree": 2, "disagree": 0}, "on_each_pair's_order": {"agree": 1, "disagree": 0}, "mean_difference": -0.05, "mean_absolute_difference_as_percent_of_the_mean_size": 1.1, "mean_absolute_difference_in_changes_between_members_as_percent_of_their_mean_size": 4.4}, "r²SCAN against HSE06": {"on_each_member's_sign": {"agree": 2, "disagree": 0}, "on_each_pair's_order": {"agree": 1, "disagree": 0}, "mean_difference": -0.35, "mean_absolute_difference_as_percent_of_the_mean_size": 3.3, "mean_absolute_difference_in_changes_between_members_as_percent_of_their_mean_size": 13.2}}}]}